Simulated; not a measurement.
{"property": "nucleation of a metal on a surface: a small cluster", "metal": "Mo", "atoms": 3, "substrate": "Si(100)-(2×1), with one NH₂ and one H on each dimer, and every NH₂ on the same side of the row", "series": ["Mo clusters on Si(100)-(2×1), with one NH₂ and one H on each dimer, and every NH₂ on the same side of the row, by the number of atoms", "Clusters of 3 atoms on Si(100)-(2×1), with one NH₂ and one H on each dimer, and every NH₂ on the same side of the row, by the metal", "Clusters of 3 Mo atoms, by the substrate"], "slab": "The slab was cut from the bulk crystal, with 7 atomic layers and an H-capped back. The lowest 2 layers and their H are held. The top's arrangement is the lowest in DFT of several that annealing with the learned potential PET-MAD-S proposed. Its cell has 88 atoms.", "method": "Plane-wave PAW DFT, with a dipole correction, a 2×2 k-mesh shifted off Γ and 0.03 eV of Gaussian smearing, from which the energies are extrapolated to none. r²SCAN+rVV10 (cutoff 510 eV) chose the structures. PBEsol (510 eV) and rev-vdW-DF2 (510 eV) relaxed those again wherever they give a value, with no wider search. All are on r²SCAN+rVV10's lattice. In the DFT code each final energy had a search for lower electronic states with collinear spins, which doesn't try every magnetic order. There is no spin–orbit, zero-point or thermal term, and no vibrations were calculated. The free atom is in each method's lowest state, which needn't be the real atom's.", "search": "The learned potentials PET-MAD-S v1.6.0 and PET-OMat-S v1.0.0 (with D3) and a third one relaxed 594 random, grown and altered starts, some of them as deep as the lone adatom, and any that split or came within 4.3 Å of its periodic image was dropped. r²SCAN+rVV10 at 450 eV on a 1×1 k-mesh shifted off Γ began to relax 19 of their low structures, and went on with 2, of which 1 had the full settings. A potential also chose some of the relaxations' steps, but every structure here ends on DFT's own forces (at most 0.06 eV/Å, or 0.08 in the other relaxed methods).", "definitions": "On the learned potentials most of this metal's clusters break bonds of this surface, so flat and heaped ones aren't compared. The energies are of the lowest structure that was met by relaxing clusters onto the surface, and include any reaction, so the binding against free atoms is only a lower bound. A positive binding is a gain.", "known_errors": "This method missed our own marks against measurements. In r²SCAN+rVV10, dimers' binding on metals had a median error of 47% (0.09 eV; always guessing the measured median gives 34%), too strong in 6 of 14, with the right sign in 10 of 11 changes over 0.1 eV. Lone atoms' binding, nearly all on metals, had a median error of 26% (0.53 eV; always guessing the measured median gives 15%), too strong in 21 of 26, with the right sign in 48 of 62 changes over 0.1 eV. Whether the flat cluster of six is the lower gave the observed wetting in 50 of 59 pairs, and wrongly said 'wets' in 9 and 'does not wet' in 0, while guessing that metals alone are wetted gets 50. No nitride, silica or passivated face was among these. A search of twice the effort from another seed, on 5 random pairs of this sort, ended over 0.1 eV lower for 3 of 10 structures and as much higher for 1 (by at most 0.6 eV, or 4% of that one's binding against free atoms).", "doubts": ["Some of these results are doubtful; see the notes after them."], "energies_eV": {"energy per atom over the bulk metal": {"r²SCAN+rVV10": 2.02, "PBEsol": 1.73, "rev-vdW-DF2": 1.95}, "binding per atom, against free atoms": {"r²SCAN+rVV10": 3.96, "PBEsol": 5.39, "rev-vdW-DF2": 4.81}}, "structures_in_r²SCAN+rVV10": {"surface_cell_ang": [[10.87, 0.0], [0.0, 10.87]], "lowest": {"shape": "planar", "distances_between_neighbours_ang": [2.37, 2.6, 2.62], "each_atom's_nearest_in_the_slab_ang": ["Si 2.47, Si 2.59, Si 2.60, Si 2.82", "H 1.89, H 2.05, Si 2.40, Si 2.55, Si 2.56", "H 1.79, H 1.87, N 2.29, N 2.33, Si 2.52, Si 2.63"], "heights_over_the_clean_slab's_highest_atom_but_H_ang": [-2.52, -0.64, -0.58], "slab_bonds_parted": {"H–Si": 2}, "largest_move_of_a_slab_atom_but_H_ang": 0.54, "atoms'_Hirshfeld_moments_muB": [0.0, 0.0, 0.0], "moment_of_the_cell_muB": 0.0, "highest_filled_and_lowest_empty_level_on_the_mesh_from_the_vacuum_eV": [-3.35, -3.02], "binding_within_the_cluster_lifted_off_and_frozen_eV": 3.42, "binding_of_that_frozen_cluster_to_the_slab_eV": 8.47, "distance_to_its_periodic_image_ang": 9.2, "atoms_from_its_middle_ang": ["Mo -0.59 -0.66 -1.27", "Mo -0.54 1.17 0.61", "Mo 1.13 -0.51 0.67"], "nearest_slab_atoms_ang": ["H 1.47 1.18 0.17", "H 0.21 0.27 2.09", "N 0.81 -2.61 1.50", "N 3.32 -0.12 1.34", "Si -2.78 0.82 -0.18", "Si 0.58 0.52 -3.10", "Si 0.93 -2.83 -0.31", "Si -0.01 3.49 -0.31", "Si -0.93 1.86 -1.83", "Si 1.92 -0.96 -1.80", "H 3.35 0.80 1.78", "Si 3.70 -0.16 -0.42", "H -0.11 -2.72 1.93", "Si -2.24 -2.34 -2.88", "H 1.49 -3.14 2.04", "H 3.87 -0.76 1.91", "Si -0.88 -0.96 -4.29", "Si -3.62 -0.88 -1.61", "Si -0.85 -3.77 -1.58"]}}, "lone_adatom": {"in_r²SCAN+rVV10": {"each_atom's_nearest_in_the_slab_ang": ["N 2.39, Si 2.45, Si 2.45, Si 2.57"], "heights_over_the_clean_slab's_highest_atom_but_H_ang": [-2.81], "largest_move_of_a_slab_atom_but_H_ang": 1.18, "bader_charge_e": 0.38, "atoms'_Hirshfeld_moments_muB": [0.0], "moment_of_the_cell_muB": 0.0, "highest_filled_and_lowest_empty_level_on_the_mesh_from_the_vacuum_eV": [-3.38, -2.72]}}, "free_atom's_unpaired_electrons": {"r²SCAN+rVV10": 6.0, "PBEsol": 6.0, "rev-vdW-DF2": 6.0, "HSE06+D3(BJ)": 6.0}, "bulk_metal_cohesive_energy_eV": {"r²SCAN+rVV10": 5.99, "PBEsol": 7.12, "rev-vdW-DF2": 6.76}, "clean_slab_in_r²SCAN+rVV10": {"band_edges_from_the_vacuum_on_a_2x2_mesh_through_Gamma_eV": [-4.46, -3.2]}, "other_runs": "Those of the lone adatom, the clean slab and the other references are in this pair's record of two atoms, and each smaller cluster's in its own.", "notes_on_the_results": {"doubts": ["Under the lone adatom, a slab atom over 4.5 Å away moved by 1.2 Å, so its energy may include a change of the surface itself.", "The lone adatom lies 2.8 Å below the slab's highest atom but H, and so in the surface or a hollow of it.", "Under the lowest cluster of 2, a slab atom over 4.5 Å away moved by 2.0 Å, so its energy may include a change of the surface itself.", "An atom of the lowest cluster of 2 lies 4.2 Å below the slab's highest atom but H, and so in the surface or a hollow of it.", "An atom of the lowest cluster lies 2.5 Å below the slab's highest atom but H, and so in the surface or a hollow of it.", "The lowest cluster of 2 lies at another depth than this size's, by over 1.5 Å. So a binding that counts from such a one includes a change of place, and can be large and of either sign.", "Where a surface reacts, a wider search often finds a lower lone adatom, and this one has had none. So no binding of a lone adatom, or against one, is given.", "On the learned potentials, bonds of the slab parted under 100% of the clusters of four that were let down on it. Such structures are many, so a lower one may well have been missed, for the lone adatom too."]}, "run_times": ["relaxations with a learned potential, and not DFT, 2 runs (91 atoms): 13 to 32 s each on one shared H100.", "search for a cluster's structures on the learned potential PET-MAD-S v1.6.0 (91 atoms): 1,128 s on 8 vCPUs (Intel Xeon).", "search for a cluster's structures on the learned potential PET-OMat-S v1.0.0 (91 atoms): 1,267 s on 8 vCPUs (AMD EPYC).", "r²SCAN+rVV10 points of a first look at a cluster, in the DFT code, 6 runs (91 atoms): 258 to 451 s each on 8 vCPUs (AMD EPYC 9755).", "r²SCAN+rVV10 points of a first look at a cluster (first steps chosen on PET-MAD-S v1.6.0, corrected to them), in the DFT code, 3 runs (91 atoms): 240 to 263 s each on 8 vCPUs (AMD EPYC, AMD EPYC 9755, Intel Xeon).", "r²SCAN+rVV10 points of a first look at a cluster (first steps chosen on PET-OMat-S v1.0.0, corrected to them), in the DFT code, 3 runs (91 atoms): 166 to 484 s each on 8 vCPUs (Intel Xeon).", "r²SCAN+rVV10 points that relax a cluster (first steps chosen on PET-MAD-S v1.6.0, corrected to them), in the DFT code (91 atoms): 248 s on 8 vCPUs (Intel Xeon).", "r²SCAN+rVV10 points that relax a cluster, with the search for lower states (first steps chosen on PET-MAD-S v1.6.0, corrected to them), in the DFT code (91 atoms): 748 s on 16 vCPUs (Intel Xeon).", "search for a cluster's structures at the lone adatom's depth, on the learned potential PET-MAD-S v1.6.0, 3 runs (91 atoms): 157 to 195 s each on 16 vCPUs (AMD EPYC).", "search for a cluster's structures at the lone adatom's depth, on the learned potential PET-OMat-S v1.0.0, 3 runs (91 atoms): 80 to 153 s each on 16 vCPUs (AMD EPYC, Intel Xeon).", "r²SCAN+rVV10 points of a first look at a cluster (first steps chosen on PET-MAD-S v1.6.0, corrected to them), in the DFT code, 4 runs (91 atoms): 23 to 35 s each on one H100.", "r²SCAN+rVV10 points of a first look at a cluster (first steps chosen on PET-OMat-S v1.0.0, corrected to them), in the DFT code, 3 runs (91 atoms): 24 to 27 s each on one H100.", "r²SCAN+rVV10 points that relax a cluster (first steps chosen on PET-MAD-S v1.6.0, corrected to them), in the DFT code (91 atoms): 23 s on one H100.", "PBEsol points that relax a cluster, with the search for lower states (first steps chosen on PET-MAD-S v1.6.0, corrected to them), in the DFT code (91 atoms): 227 s on 16 vCPUs (Intel Xeon 6975P-C).", "rev-vdW-DF2 points that relax a cluster, with the search for lower states (first steps chosen on PET-MAD-S v1.6.0, corrected to them), in the DFT code (91 atoms): 298 s on 16 vCPUs (Intel Xeon).", "r²SCAN+rVV10 single points of a cluster lifted off its slab, with the search for lower states, in the DFT code (3 atoms): 195 s on 8 vCPUs (Intel Xeon).", "r²SCAN+rVV10 points that relax a cluster, with the search for lower states, in the DFT code (91 atoms): 43 s on one H100."]}